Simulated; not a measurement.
{"formula": "Sc5Pt2Te2", "space_group": "Cmce", "property": "orbital make-up of the electronic states", "method": {"name": "r²SCAN, with Löwdin's projections of the states", "program": "our DFT code", "known_error": "In our tests on 61 crystals, our DFT code and VASP agreed within 0.05 eV on a centre and 1 point on a share nine times in ten, but another choice of orbitals often changes a share by 10 to 60% of itself, and typically moves a centre by 0.1 eV, or by 0.3 for an early metal's d and 0.7 for a metal's p."}, "notes": ["Our DFT code projects the states on free atoms' orbitals, made orthogonal by Löwdin's method, and our own script averages over energy, so counts and shares are approximate.", "A shell's centre is the mean energy of the middle 80% of its filled states, over all its element's atoms, and its marks are the means around their 10% and 90% points. Its count includes its share of the bonds, so a formally empty shell has one too.", "Energies are from the Fermi level, and states are counted down to −12 eV, or −17 for Sc 3d, Te 5s and Te 5p. A shell may have gaps between its marks, so its centre is a mean and needn't be a level. Weight in a distant band can pull a mark far out, and the centre too.", "Densities of states are of both spins, and are converged to about 5%, except beside narrow peaks and in dips. Those at the Fermi level are averaged over about 0.1 eV, so beside a steep edge they take in its tail.", "The rest of the states lies in shells that aren't named, such as most elements' outer s, or in no orbital, as between the atoms. Most metals' empty p shells aren't projected on, so their neighbours' counts and shares take in part of that weight.", "The d shell of Sc is wide enough to take in part of the neighbours' states, so its weight in the filled states and at the Fermi level can be too high.", "These states are calculated without spin–orbit coupling, which would split Pt 5d and Te 5p."], "caution": "The crystal's structure or ground state is in some doubt; see the notes after the results.", "structure": {"cell": {"a": 14.539, "b": 7.457, "c": 7.465}, "sites": [["Sc", "4a", 0, 0, 0], ["Sc", "16g", 0.116, 0.1606, 0.3396], ["Pt", "8f", 0, 0.1365, 0.6352], ["Te", "8d", 0.2077, 0, 0]], "relaxed_in": "r²SCAN", "starting_structure": "a guess, made by putting other elements into another crystal's structure, and relaxing or resizing it with learned potentials"}, "values": {"filled_shells": {"Sc 3d": {"electrons_per_atom": 1.8, "centre_eV": -2.25, "lower_mark_eV": -5.0, "upper_mark_eV": -0.2}, "Pt 5d": {"electrons_per_atom": 8.9, "centre_eV": -3.8, "lower_mark_eV": -4.7, "upper_mark_eV": -2.8}, "Te 5s": {"electrons_per_atom": 1.7, "centre_eV": -12.28, "lower_mark_eV": -12.7, "upper_mark_eV": -10.5}, "Te 5p": {"electrons_per_atom": 4.7, "centre_eV": -3.91, "lower_mark_eV": -5.4, "upper_mark_eV": -2.2}}, "states_at_the_fermi_level_per_eV_per_atom": 0.61, "mean_states_per_eV_per_atom_in_ranges_from_the_fermi_level": {"−1.5 to 0 eV": 0.52, "−0.3 to 0 eV": 0.75, "0 to 0.3 eV": 0.79, "0 to 1.5 eV": 0.91}, "shares_at_the_fermi_level_percent": {"Sc 3d": 73, "Te 5p": 4, "Pt 5d": 4, "the rest": 19}, "states_at_the_fermi_level_per_eV_per_atom_of_its_element": {"Sc 3d": 0.81, "Pt 5d": 0.098, "Te 5s": 0.011, "Te 5p": 0.1}}, "ground_state": {"method": "r²SCAN", "program": "our DFT code", "energy_above_hull_meV_per_atom": 0, "magnetic_order": "antiferromagnetic", "kind_of_order_is_decided_in_this_method": false}, "notes_on_the_results": {"notes": ["Within 1.5 eV of the Fermi level the density of states, per eV and atom and averaged over about 0.1 eV, is highest (1.59) at +1.15 eV. Within 1.5 eV of the Fermi level it is lowest (0.033) at the lower end of that range.", "The remaining notes are on the crystal's structure and ground state.", "The magnetic order is undecided, since the lowest states are too close to rank with confidence. DFT often gives a metal weak moments that the real one lacks, so this one's may not be real."]}, "run_times": {"this_property": ["Our DFT code, r²SCAN single point with density of states (36 atoms, 75 k-points, 405-point k-mesh for the density of states, spin-polarised): 2.4 min on 16 vCPUs (AMD EPYC)."]}}